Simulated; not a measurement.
{"formula": "Gd2(CN2)3", "space_group": "R-3c", "property": "magnetic ground state among collinear orders", "method": {"name": "r²SCAN", "program": "dft", "known_error": "On compounds whose moments are Gd's in our tests, it told rightly whether a magnet has a net moment or is an antiferromagnet in 74 of 88, and gave a net moment to 14 of the 68 antiferromagnets. Its competing phases and elements may have used any of our builds. Put on one zero, their energies agreed within 0.13 meV per atom in nine of ten, but about one magnetic run in fifty ended in another state."}, "notes": ["The moments are spins alone, and a site's is that within a sphere whose radius is about 0.4 of its atom's shortest bond.", "The gap in r²SCAN is typically 20 to 30% too narrow, by our tests."], "caution": "Some of these results are doubtful; see the notes after them.", "structure": {"cell": {"a": 6.569, "c": 29.904}, "sites": [["Gd", "12c", 0, 0, 0.1629], ["C", "18e", 0.2895, 0, 0.25], ["N", "36f", 0.0084, 0.4178, 0.9549]], "relaxed_in": "r²SCAN", "starting_structure": "a guess, made by putting other elements into another crystal's structure, and relaxing or resizing it with learned potentials"}, "values": {"magnetic_order": "antiferromagnetic", "kind_of_order_is_decided_in_this_method": true, "net_moment_μB_per_formula_unit": 0.0, "site_moments_μB": {"Gd": [6.88, -6.88]}, "list_of_orders": [{"order": "the ground state's order (spins opposed in all of the Gd–Gd pairs at 3.80 Å and all at 5.21 Å)", "energy_meV_per_magnetic_atom": -2.5}, {"order": "spins opposed in all of the Gd–Gd pairs at 3.80 Å and none at 5.21 Å", "energy_meV_per_magnetic_atom": -1.9}, {"order": "spins opposed in 2/3 of the Gd–Gd pairs at 3.80 Å and all at 5.21 Å", "energy_meV_per_magnetic_atom": -1.8}, {"order": "spins opposed in 2/3 of the Gd–Gd pairs at 3.80 Å and none at 5.21 Å", "energy_meV_per_magnetic_atom": -1.3}, {"order": "parallel spins", "energy_meV_per_magnetic_atom": 0}]}, "ground_state": {"method": "r²SCAN", "program": "dft", "energy_above_hull_meV_per_atom": 22}, "notes_on_the_results": {"notes": ["By their coarse meshes of k-points, the list's energies can be several meV off.", "The crystal lies 22 meV per atom above another structure of this formula, one built by analogy with a form of Sm₂C₃N₆, in space group C2/m.", "Spins are opposed in all of the Gd–Gd pairs at 3.80 Å and in all at 5.21 Å. The spins form alternating (012) layers, 1.9 to 3.5 Å apart.", "This is the lowest state found from nine collinear starts. The list's distances and energies, per Gd, are from rougher runs with fewer k-points, on the structure relaxed from parallel spins. With the full k-points, and relaxed only where that promised a gain, this state lies 2.5 meV per Gd below parallel spins. Relaxing this order promised next to no gain, so its structure is the one to which the parallel start relaxed. The list leaves out further states, from −1.2 up."]}}